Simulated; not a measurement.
{"material": "P-4m2 HgCdTe₂(100) [zincblende (110)] on Pnma Ca₃SiO(001)", "family": "junctions of semiconductors and insulators", "design": {"substrate": "Ca3SiO", "film": "HgCdTe2", "fit": 1}, "method": "One abrupt interface between two stoichiometric slabs in vacuum, at 0 K, with the film strained to the substrate. Indices are on the axes of each space group's standard setting. Each crystal was relaxed beforehand in r²SCAN+rVV10 in VASP. The learned potential PET-MAD ranked its faces and endings, and with D3 chose the arrangement, and but for magnetic metals and some other magnets set the film's thinning and inner displacements and each slab's far face, which DFT holds as they are. r²SCAN+rVV10 in our DFT code (PAW, 480 eV, dipole correction) relaxed up to 6 Å on each side of the interface, and the same atoms of each slab alone, for up to three pairs of endings. The values are those of the pair with the highest work of separation less the cost of its two cuts, which is the potential's less what the bare slabs gain in DFT. Band edges are those of the unstrained bulk crystals in HSE06, plus any spin–orbit shift from r²SCAN in VASP, lined up by the atoms' potentials in each slab's middle, and followed to the interface along any field there.", "check_against_measurements": {"summary": "The valence offsets were compared with published measurements on 103 pairs, whatever face was measured, and the conduction offsets on 40, many of them derived from measured gaps. They were 0.91 and 0.93 eV off (root mean square). Half of the valence offsets were within 0.38 eV, but 19 missed by over 1 eV, and the worst by 3.9 eV. Sorted afterwards, those with a face that is said to be made neutral by a partly filled plane, or with a warning of a field, did no better than predicting no change, and those with a gap of over 6 eV were about 1.2 eV off. The work and the dipole are unchecked. About a fifth of the library was added after this comparison: most of its magnets, ordered alloys and semimetals, every crystal of over 24 atoms, and those with Pr, Nd or a noble gas.", "properties": {"valence offset": {"bar": "missed, with a mean error in a change of 0.92 eV, against a bar of 0.35 and 1.76 for predicting no change", "least_change_taken_as_resolved": "0.95 eV"}, "conduction offset": {"bar": "missed, with a mean error in a change of 0.70 eV, against a bar of 0.35 and 1.42 for predicting no change", "least_change_taken_as_resolved": "0.95 eV"}}}, "warnings": ["Spin–orbit coupling may close or invert HgCdTe₂'s gap, which these edges don't allow for, so they may be out by a few tenths of an eV.", "Under this face, HgCdTe₂'s ordered cell has planes with unlike shares of Hg and Cd, where a random alloy's are alike. So its bare levels and the values belong to this ordering and ending, and needn't be the alloy's.", "HgCdTe₂ is a small ordered cell, which stands for a crystal whose mixed atoms are usually disordered. Its gap and band edges may differ from a random one's by a few tenths of an eV.", "Nothing tests how far the two crystals would react in time, or whether this interface could be grown. Other faces, endings or oxygen contents can give very different values."], "caution": "Some of these results are doubtful; see the notes after them.", "substrate": {"formula": "Ca3SiO", "space_group": "Pnma", "lattice_lengths_A": [6.632, 9.374, 6.652], "face": "(001)", "cells_in_the_ending": 1, "outer_planes_before_relaxing": "Ca₂, CaSi₂O₂ at 1.6 Å, Ca at 1.8 Å (the cut goes through a plane of Ca₄, and leaves it partly filled, with Ca₂)", "on_the_relaxed_bare_face": "each element's outermost atom lies at a depth of 0.0 Å for Ca, 1.2 Å for O and 1.4 Å for Si", "hse06_gap_eV": 0.55, "r2scan_rvv10_gap_without_spin_orbit_coupling_eV": 0.27, "spin_orbit_coupling_included": false, "bare_ionisation_energy_eV": 1.95, "bare_electron_affinity_eV": 1.4}, "film": {"formula": "HgCdTe2", "space_group": "P-4m2", "lattice_lengths_A": [4.609, 4.609, 6.555], "face": "(100)", "cells_in_the_ending": 1, "outer_planes_before_relaxing": "HgTe, CdTe at 2.3 Å", "on_the_relaxed_bare_face": "each element's outermost atom lies at a depth of 0.0 Å for Te, 0.8 Å for Hg and 2.4 Å for Cd", "note": "The lattice lengths are the unstrained crystal's, and the bare levels the strained film's.", "hse06_gap_eV": 0.43, "r2scan_rvv10_gap_without_spin_orbit_coupling_eV": 0.29, "spin_orbit_coupling_included": true, "bare_ionisation_energy_eV": 5.24, "bare_electron_affinity_eV": 4.81}, "fit": "2 cells of HgCdTe₂(100) on 1 of Ca₃SiO(001), with [001] along [100], in 62.2 Å² and 110 atoms; the film is strained by +1.7% and +1.2% in the plane and −1.2% along its normal", "values": {"valence_offset_eV": -1.14, "conduction_offset_eV": -1.27, "work_of_separation_J_per_m2": 1.54, "shortest_distance_across_A": 2.49, "interface_dipole_eV": 2.14, "alignment": "a broken gap (type III), with the lower conduction edge in HgCdTe₂ and the higher valence edge in Ca₃SiO"}, "standard_errors": {"valence_offset_eV": 0.2, "conduction_offset_eV": 0.2, "interface_dipole_eV": 0.2}, "definitions": {"valence_offset_eV": "The film's valence edge less the substrate's.", "conduction_offset_eV": "The film's conduction edge less the substrate's.", "work_of_separation_J_per_m2": "The energy to part the interface into two relaxed slabs, with the film still strained.", "shortest_distance_across_A": "The shortest distance between an atom of the substrate and one of the film.", "interface_dipole_eV": "How far joining raises the film's levels against the substrate's, from where a common vacuum level puts them.", "standard_errors": "Rough allowances for tied endings, a field in a slab, charge in r²SCAN's bands or a semimetal's gap on the k-mesh. They aren't statistical, and leave out the method's own error."}, "search": ["the learned potential PET-MAD, with D3's dispersion, relaxed 128 placings of 6 pairs of endings, and has a work of separation of 1.68 J/m² for this one", "Ca₃SiO ends, before relaxing and in one cell of its face, in Ca₂, CaSi₂O₂ at 1.6 Å, Ca at 1.8 Å (the cut goes through a plane of Ca₄, and leaves it partly filled, with Ca₂)", "HgCdTe₂ ends, before relaxing and in one cell of its face, in HgTe, CdTe at 2.3 Å", "HgCdTe₂'s indices are on its ordered cell's axes, and its (100) is the (110) face of its parent zincblende"], "other_endings": ["in the same DFT with Ca₃SiO ending in Ca₂, CaSi₂O₂ at 1.7 Å, Ca at 1.9 Å (the cut goes through a plane of Ca₄, and leaves it partly filled, with Ca₂), which ranks 0.21 J/m² behind: valence offset −1.42 eV, conduction offset −1.54 eV, dipole +1.93 eV and work of separation 1.37 J/m², with a bare ionisation energy of 1.89 eV for Ca₃SiO and Hg–Si nearest across (its joined cell's furthest atom, of Ca, moved 2.32 Å; less sure, for charge in r²SCAN's own bands, a rearranged joined cell and the start of a reaction or of mixing)", "in the same DFT with Ca₃SiO ending in Ca₂, CaSi₂O₂ at 1.7 Å, Ca at 1.9 Å (the cut goes through a plane of Ca₄, and leaves it partly filled, with Ca₂), which ranks 0.22 J/m² behind: valence offset −1.02 eV, conduction offset −1.14 eV, dipole +2.25 eV and work of separation 1.35 J/m², with a bare ionisation energy of 1.96 eV for Ca₃SiO and Hg–Si nearest across (its joined cell's furthest atom, of Hg, moved 0.55 Å; less sure, for charge in r²SCAN's own bands)"], "bonding": "shortest distance across 2.49 Å (Hg–Si, the film's atom first); contacts within 1.17 times their covalent radii and 0.7 Å of both atoms' shortest: Hg–Si 3.2 per nm² at 2.49–2.50 Å, Te–Ca 12.9 per nm² at 3.07–3.64 Å", "structure": {"cell_A": [[6.632, 0.0, 0.0], [0.0, 9.374, 0.0], [0.0, 0.0, 57.6]], "symbols": "Ca Ca Ca Si O O Si Ca Ca Ca Ca Ca Ca Si O O Si Ca Ca Ca Ca Ca Ca Si O O Si Ca Ca Ca Ca Ca Ca Si O O Si Ca Ca Ca Ca Ca Ca Si O O Si Ca Ca Ca Ca Ca Ca Si O O Si Ca Ca Ca Ca Ca Ca Si O O Si Ca Ca Ca Cd Te Hg Te Cd Te Hg Te Cd Te Hg Te Cd Te Hg Te Cd Te Hg Te Cd Te Hg Te Cd Te Hg Te Cd Te Hg Te Cd Te Hg Te Cd Te Hg Te", "substrate_atoms": 70, "positions_from_the_learned_potential_A": [[1.15, 0.0, 6.6], [1.15, 4.69, 6.6], [3.47, 7.03, 7.67], [0.1, 2.34, 7.97], [3.13, 4.71, 7.8], [3.13, 9.35, 7.8], [0.13, 7.03, 8.04], [3.38, 2.34, 7.85], [5.11, 9.33, 9.26], [5.11, 4.73, 9.26], [1.83, 9.25, 9.69], [1.83, 4.8, 9.69], [6.63, 2.34, 10.99], [3.39, 7.03, 11.14], [0.0, 4.67, 11.16], [0.0, 0.01, 11.16], [3.33, 2.35, 11.14], [6.56, 7.03, 11.29], [4.93, 0.16, 12.75], [4.93, 4.53, 12.75], [1.61, 0.16, 12.83], [1.61, 4.53, 12.83], [3.31, 7.03, 14.24], [6.62, 2.34, 14.45], [3.32, 4.69, 14.45], [3.32, 0.0, 14.45], [0.02, 7.03, 14.46], [3.32, 2.34, 14.67], [5.02, 9.22, 16.07], [5.02, 4.84, 16.07], [1.7, 9.22, 16.16], [1.7, 4.84, 16.16], [0.0, 2.34, 17.56], [3.33, 7.03, 17.78], [0.0, 4.69, 17.78], [0.0, 0.0, 17.78], [3.3, 2.34, 17.78], [6.63, 7.03, 18.0], [4.93, 0.16, 19.4], [4.93, 4.53, 19.4], [1.61, 0.16, 19.49], [1.61, 4.53, 19.49], [3.31, 7.03, 20.89], [6.62, 2.34, 21.1], [3.32, 4.69, 21.11], [3.32, 0.0, 21.11], [0.02, 7.03, 21.11], [3.32, 2.34, 21.32], [5.02, 9.22, 22.72], [5.02, 4.84, 22.72], [1.7, 9.22, 22.81], [1.7, 4.84, 22.81], [0.05, 2.34, 24.26], [3.33, 7.03, 24.35], [6.61, 4.7, 24.41], [6.62, 9.36, 24.4], [3.29, 2.33, 24.37], [0.0, 7.03, 24.53], [4.79, 0.05, 25.93], [4.77, 4.6, 25.92], [1.44, 0.02, 26.31], [1.42, 4.64, 26.33], [3.17, 7.01, 27.62], [6.32, 2.33, 27.46], [3.3, 4.66, 27.59], [3.31, 9.36, 27.59], [6.35, 7.03, 27.47], [3.13, 2.32, 27.69], [4.84, 9.36, 29.35], [4.84, 4.67, 29.34], [5.42, 1.83, 50.21], [0.1, 8.86, 51.0], [1.58, 8.86, 48.62], [3.25, 1.83, 48.48], [4.99, 1.81, 46.24], [6.6, 8.84, 46.24], [1.68, 8.88, 43.97], [3.31, 1.85, 43.96], [4.99, 1.81, 41.69], [6.6, 8.84, 41.69], [1.68, 8.88, 39.41], [3.31, 1.85, 39.41], [4.99, 1.81, 37.14], [6.6, 8.84, 37.14], [1.68, 8.88, 34.86], [3.31, 1.85, 34.86], [5.21, 1.92, 32.84], [0.12, 8.94, 32.33], [0.72, 7.41, 29.73], [3.33, 2.3, 30.72], [5.42, 6.52, 50.21], [0.1, 4.18, 51.0], [1.58, 4.17, 48.62], [3.25, 6.51, 48.48], [4.99, 6.5, 46.24], [6.6, 4.16, 46.24], [1.68, 4.2, 43.97], [3.31, 6.53, 43.96], [4.99, 6.5, 41.69], [6.6, 4.16, 41.69], [1.68, 4.2, 39.41], [3.31, 6.53, 39.41], [4.99, 6.5, 37.14], [6.6, 4.16, 37.14], [1.68, 4.2, 34.86], [3.31, 6.53, 34.86], [5.2, 6.61, 32.83], [0.12, 4.26, 32.34], [0.7, 2.74, 29.73], [3.33, 6.98, 30.69]], "relaxed_positions_A": [[1.15, 0.0, 6.6], [1.15, 4.69, 6.6], [3.47, 7.03, 7.67], [0.1, 2.34, 7.97], [3.13, 4.71, 7.8], [3.13, 9.35, 7.8], [0.13, 7.03, 8.04], [3.38, 2.34, 7.85], [5.11, 9.33, 9.26], [5.11, 4.73, 9.26], [1.83, 9.25, 9.69], [1.83, 4.8, 9.69], [6.63, 2.34, 10.99], [3.39, 7.03, 11.14], [0.0, 4.67, 11.16], [0.0, 0.01, 11.16], [3.33, 2.35, 11.14], [6.56, 7.03, 11.29], [4.93, 0.16, 12.75], [4.93, 4.53, 12.75], [1.61, 0.16, 12.83], [1.61, 4.53, 12.83], [3.31, 7.03, 14.24], [6.62, 2.34, 14.45], [3.32, 4.69, 14.45], [3.32, 0.0, 14.45], [0.02, 7.03, 14.46], [3.32, 2.34, 14.67], [5.02, 9.22, 16.07], [5.02, 4.84, 16.07], [1.7, 9.22, 16.16], [1.7, 4.84, 16.16], [0.0, 2.34, 17.56], [3.33, 7.03, 17.78], [0.0, 4.69, 17.78], [0.0, 0.0, 17.78], [3.3, 2.34, 17.78], [6.63, 7.03, 18.0], [4.93, 0.16, 19.4], [4.93, 4.53, 19.4], [1.61, 0.16, 19.49], [1.61, 4.53, 19.49], [3.31, 7.03, 20.89], [6.62, 2.34, 21.1], [3.32, 4.69, 21.11], [3.32, 0.0, 21.11], [0.02, 7.03, 21.11], [3.32, 2.34, 21.32], [5.02, 9.22, 22.72], [5.02, 4.84, 22.72], [1.7, 9.22, 22.81], [1.7, 4.84, 22.81], [0.03, 2.34, 24.26], [3.31, 7.03, 24.38], [6.61, 4.7, 24.42], [6.61, 9.36, 24.42], [3.27, 2.34, 24.4], [0.02, 7.03, 24.52], [4.76, 0.03, 25.93], [4.76, 4.63, 25.93], [1.43, 0.04, 26.32], [1.43, 4.63, 26.32], [3.16, 7.02, 27.63], [6.29, 2.34, 27.5], [3.29, 4.67, 27.61], [3.29, 9.37, 27.61], [6.31, 7.03, 27.51], [3.16, 2.33, 27.69], [4.85, 9.36, 29.33], [4.86, 4.68, 29.33], [5.4, 1.9, 50.25], [0.08, 8.93, 51.04], [1.56, 8.93, 48.66], [3.23, 1.9, 48.51], [4.97, 1.88, 46.28], [6.58, 8.91, 46.28], [1.66, 8.95, 44.0], [3.29, 1.92, 44.0], [4.97, 1.88, 41.73], [6.58, 8.91, 41.73], [1.66, 8.95, 39.45], [3.29, 1.92, 39.45], [4.97, 1.88, 37.17], [6.58, 8.91, 37.17], [1.66, 8.95, 34.9], [3.29, 1.92, 34.9], [5.21, 1.97, 32.87], [0.12, 9.0, 32.42], [0.73, 7.24, 29.75], [3.33, 2.32, 30.75], [5.4, 6.59, 50.25], [0.08, 4.25, 51.04], [1.56, 4.24, 48.66], [3.23, 6.58, 48.51], [4.97, 6.57, 46.28], [6.58, 4.23, 46.28], [1.66, 4.27, 44.0], [3.29, 6.6, 44.0], [4.97, 6.57, 41.73], [6.58, 4.23, 41.73], [1.66, 4.27, 39.45], [3.29, 6.6, 39.45], [4.97, 6.57, 37.17], [6.58, 4.23, 37.17], [1.66, 4.27, 34.9], [3.29, 6.6, 34.9], [5.21, 6.65, 32.86], [0.12, 4.32, 32.42], [0.72, 2.54, 29.75], [3.34, 7.0, 30.73]], "largest_force_eV_per_A": 0.015}, "notes_on_the_results": {"warnings": ["Ca₃SiO's bare levels, and so the dipole, are those of its partly filled plane, and may be far from a real surface's. So may the line-up, where the crystals hardly bond.", "In r²SCAN's narrower gaps the two crystals' bands overlap, so charge that passes between them may make the offsets too small.", "The joined cell has rearranged, moving an atom of Hg in HgCdTe₂ by 2.1 Å, and another search could end elsewhere."]}, "run_times": ["structure search with the learned potential PET-MAD and D3 (110 atoms): 375 s on 16 vCPUs (AMD EPYC).", "r²SCAN+rVV10 potentials and edges of a bulk crystal in our DFT code, 2 runs (4 to 20 atoms): 4 to 6 s each on 16 vCPUs (AMD EPYC).", "HSE06 band edges of a bulk crystal in our DFT code (20 atoms): 9 s on 60 vCPUs (AMD EPYC).", "HSE06 band edges of a bulk crystal in our DFT code (4 atoms): 8 s on 16 vCPUs (AMD EPYC).", "r²SCAN+rVV10 relaxation of a slab in our DFT code, 4 runs (40 to 110 atoms): 107 to 2,447 s each on 16 vCPUs (Intel Xeon).", "r²SCAN+rVV10 single point of a slab in our DFT code, 4 runs (40 to 110 atoms): 38 to 406 s each on 16 vCPUs (Intel Xeon).", "r²SCAN+rVV10 relaxation of a slab in our DFT code, 3 runs (70 atoms): 258 to 478 s each on 16 vCPUs (Intel Xeon).", "r²SCAN+rVV10 single point of a slab in our DFT code, 3 runs (70 atoms): 87 to 167 s each on 16 vCPUs (AMD EPYC, Intel Xeon)."]}